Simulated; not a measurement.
{"material": "Pm-3m ScF₃(100) on Cmcm DyCl₃(001)", "family": "junctions of semiconductors and insulators", "design": {"substrate": "DyCl3", "film": "ScF3", "fit": 1}, "method": "One abrupt interface between two stoichiometric slabs in vacuum, at 0 K, with the film strained to the substrate. Indices are on the axes of each space group's standard setting. Each crystal was relaxed beforehand in r²SCAN+rVV10 in VASP. The learned potential PET-MAD ranked its faces and endings, and with D3 chose the arrangement, and but for magnetic metals and some other magnets set the film's thinning and inner displacements and each slab's far face, which DFT holds as they are. r²SCAN+rVV10 in our DFT code (PAW, 480 eV, dipole correction) relaxed up to 6 Å on each side of the interface, and the same atoms of each slab alone, for up to three pairs of endings. The values are those of the pair with the highest work of separation less the cost of its two cuts, which is the potential's less what the bare slabs gain in DFT. Band edges are those of the unstrained bulk crystals in HSE06, plus any spin–orbit shift from r²SCAN in VASP, lined up by the atoms' potentials in each slab's middle, and followed to the interface along any field there.", "check_against_measurements": {"summary": "The valence offsets were compared with published measurements on 103 pairs, whatever face was measured, and the conduction offsets on 40, many of them derived from measured gaps. They were 0.91 and 0.93 eV off (root mean square). Half of the valence offsets were within 0.38 eV, but 19 missed by over 1 eV, and the worst by 3.9 eV. Sorted afterwards, those with a face that is said to be made neutral by a partly filled plane, or with a warning of a field, did no better than predicting no change, and those with a gap of over 6 eV were about 1.2 eV off. The work and the dipole are unchecked. About a fifth of the library was added after this comparison: most of its magnets, ordered alloys and semimetals, every crystal of over 24 atoms, and those with Pr, Nd or a noble gas.", "properties": {"valence offset": {"bar": "missed, with a mean error in a change of 0.92 eV, against a bar of 0.35 and 1.76 for predicting no change", "least_change_taken_as_resolved": "0.95 eV"}, "conduction offset": {"bar": "missed, with a mean error in a change of 0.70 eV, against a bar of 0.35 and 1.42 for predicting no change", "least_change_taken_as_resolved": "0.95 eV"}}}, "known_limit": "Where our DFT code holds a lanthanide's 4f shell in the core, it uses pslibrary's PAW files with an added f projector. That projector was set by agreement with VASP, so a repeat in VASP isn't wholly independent.", "warnings": ["The 4f electrons of Dy are held in the core, as for a trivalent atom, by pslibrary's PAW files with an added f projector that was set by agreement with VASP.", "Nothing tests how far the two crystals would react in time, or whether this interface could be grown. Other faces, endings or oxygen contents can give very different values."], "caution": "Some of these results are doubtful; see the notes after them.", "substrate": {"formula": "DyCl3", "space_group": "Cmcm", "lattice_lengths_A": [3.777, 11.799, 8.463], "face": "(001)", "cells_in_the_ending": 1, "outer_planes_before_relaxing": "Cl, DyCl at 1.6 Å", "on_the_relaxed_bare_face": "each element's outermost atom lies at a depth of 0.0 Å for Cl and 1.7 Å for Dy", "hse06_gap_eV": 4.78, "r2scan_rvv10_gap_without_spin_orbit_coupling_eV": 3.98, "spin_orbit_coupling_included": true, "bare_ionisation_energy_eV": 8.62, "bare_electron_affinity_eV": 3.83}, "film": {"formula": "ScF3", "space_group": "Pm-3m", "lattice_lengths_A": [4.032, 4.032, 4.032], "face": "(100)", "cells_in_the_ending": 2, "outer_planes_before_relaxing": "F, Sc₂F₄ at 2.0 Å", "on_the_relaxed_bare_face": "each element's outermost atom lies at a depth of 0.0 Å for F and 1.8 Å for Sc", "note": "The lattice lengths are the unstrained crystal's, and the bare levels the strained film's.", "hse06_gap_eV": 8.79, "r2scan_rvv10_gap_without_spin_orbit_coupling_eV": 6.98, "spin_orbit_coupling_included": false, "bare_ionisation_energy_eV": 11.82, "bare_electron_affinity_eV": 3.03}, "fit": "4 cells of ScF₃(100) on 3 of DyCl₃(001), with [010] along [310], in 66.8 Å² and 140 atoms; the film is strained by +3.5% and −0.6% in the plane and +0.0% along its normal", "values": {"valence_offset_eV": -3.27, "conduction_offset_eV": 0.74, "work_of_separation_J_per_m2": 0.75, "shortest_distance_across_A": 2.18, "interface_dipole_eV": -0.07, "alignment": "straddling (type I), with the lower conduction edge in DyCl₃ and the higher valence edge in DyCl₃"}, "standard_errors": {}, "definitions": {"valence_offset_eV": "The film's valence edge less the substrate's.", "conduction_offset_eV": "The film's conduction edge less the substrate's.", "work_of_separation_J_per_m2": "The energy to part the interface into two relaxed slabs, with the film still strained.", "shortest_distance_across_A": "The shortest distance between an atom of the substrate and one of the film.", "interface_dipole_eV": "How far joining raises the film's levels against the substrate's, from where a common vacuum level puts them."}, "search": ["the learned potential PET-MAD, with D3's dispersion, relaxed 32 placings, and has a work of separation of 0.77 J/m² for this one", "DyCl₃ ends, before relaxing and in one cell of its face, in Cl, DyCl at 1.6 Å", "ScF₃(100) is made neutral by a partly filled outer plane, and ends, before relaxing and in 2 cells of its face, in F, Sc₂F₄ at 2.0 Å", "the potential has no spin, and was given Y in place of Dy"], "other_endings": [], "bonding": "shortest distance across 2.18 Å (F–Dy, the film's atom first); contacts within 1.17 times their covalent radii and 0.7 Å of both atoms' shortest: F–Dy 3.0 per nm² at 2.18–2.23 Å, Sc–Cl 3.0 per nm² at 2.55–2.70 Å", "structure": {"cell_A": [[5.665, 5.899, 0.0], [-5.665, 5.899, 0.0], [0.0, 0.0, 56.0]], "symbols": "Cl Dy Cl Cl Cl Dy Cl Cl Cl Dy Cl Cl Cl Dy Cl Cl Cl Dy Cl Cl Cl Dy Cl Cl Cl Dy Cl Cl Cl Dy Cl Cl Cl Dy Cl Cl Cl Dy Cl Cl Cl Dy Cl Cl Cl Dy Cl Cl Cl Dy Cl Cl Cl Dy Cl Cl Cl Dy Cl Cl F Sc F F Sc F F F F Sc F F Sc F F F F Sc F F Sc F F F F Sc F F Sc F F F F Sc F F Sc F F F F Sc F F Sc F F F F Sc F F Sc F F F F Sc F F Sc F F F F Sc F F Sc F F F F Sc F F Sc F F F", "substrate_atoms": 60, "positions_from_the_learned_potential_A": [[-0.0, 9.77, 7.59], [1.88, 8.81, 9.26], [-0.0, 6.9, 9.13], [-0.0, 10.08, 10.81], [1.89, 7.64, 11.92], [0.0, 8.93, 13.49], [-3.78, 4.89, 13.49], [1.89, 7.64, 15.04], [-0.0, 10.06, 16.17], [1.89, 8.77, 17.72], [0.0, 6.91, 17.72], [-0.0, 10.06, 19.27], [1.89, 7.64, 20.4], [0.0, 8.93, 21.95], [-3.78, 4.89, 21.95], [1.92, 7.68, 23.49], [-0.11, 10.09, 24.53], [1.84, 9.04, 26.01], [0.2, 6.98, 26.21], [0.03, 10.19, 27.63], [1.89, 3.87, 7.59], [-1.89, 8.81, 9.26], [-3.78, 6.9, 9.13], [1.89, 4.18, 10.81], [-1.89, 7.64, 11.92], [1.89, 3.03, 13.49], [3.78, 4.89, 13.49], [-1.89, 7.64, 15.04], [1.89, 4.16, 16.17], [-1.89, 8.77, 17.72], [-3.78, 6.91, 17.72], [1.89, 4.16, 19.27], [-1.89, 7.64, 20.4], [1.89, 3.03, 21.95], [3.78, 4.89, 21.95], [-1.89, 7.61, 23.49], [1.9, 4.08, 24.75], [-1.83, 8.67, 26.4], [-3.82, 6.94, 26.32], [1.98, 4.25, 27.85], [-1.89, 3.87, 7.59], [-0.0, 2.91, 9.26], [3.78, 6.9, 9.13], [-1.89, 4.18, 10.81], [0.0, 1.74, 11.92], [-1.89, 3.03, 13.49], [-0.0, 4.89, 13.49], [-0.0, 1.74, 15.04], [-1.89, 4.16, 16.17], [0.0, 2.87, 17.72], [3.78, 6.91, 17.72], [-1.89, 4.16, 19.27], [-0.0, 1.74, 20.4], [-1.89, 3.03, 21.95], [-0.0, 4.89, 21.95], [-0.03, 1.75, 23.51], [-1.78, 4.26, 24.68], [-0.03, 2.88, 26.38], [3.62, 7.09, 26.29], [-2.26, 4.31, 27.86], [2.24, 4.67, 48.41], [2.22, 4.64, 46.58], [-2.0, 6.17, 46.49], [0.76, 6.16, 46.51], [-0.61, 7.59, 46.32], [0.78, 9.02, 46.51], [-2.0, 9.02, 46.51], [2.22, 4.65, 44.41], [-0.61, 7.6, 44.39], [2.22, 4.65, 42.4], [-2.03, 6.12, 42.4], [0.81, 6.12, 42.4], [-0.61, 7.6, 42.4], [0.81, 9.07, 42.4], [-2.03, 9.07, 42.4], [2.22, 4.65, 40.39], [-0.61, 7.6, 40.39], [2.22, 4.65, 38.37], [-2.03, 6.12, 38.37], [0.81, 6.12, 38.37], [-0.61, 7.6, 38.37], [0.81, 9.07, 38.37], [-2.03, 9.07, 38.37], [2.22, 4.65, 36.36], [-0.61, 7.6, 36.36], [2.22, 4.65, 34.34], [-2.03, 6.12, 34.34], [0.81, 6.12, 34.34], [-0.61, 7.6, 34.34], [0.81, 9.07, 34.34], [-2.03, 9.07, 34.34], [2.2, 4.87, 32.33], [-0.59, 7.59, 32.29], [2.2, 4.71, 30.39], [-2.03, 6.05, 30.46], [0.74, 6.15, 30.11], [-0.71, 7.62, 30.28], [0.88, 8.95, 30.21], [-1.99, 9.22, 30.53], [-1.51, 7.77, 28.42], [-3.43, 4.67, 48.41], [-3.44, 4.64, 46.58], [3.66, 6.17, 46.49], [-4.9, 6.16, 46.51], [-0.61, 1.69, 46.32], [0.78, 3.12, 46.51], [-2.0, 3.12, 46.51], [-3.45, 4.65, 44.41], [-0.61, 1.7, 44.39], [-3.44, 4.65, 42.4], [3.64, 6.12, 42.4], [-4.86, 6.12, 42.4], [-0.61, 1.7, 42.4], [0.81, 3.17, 42.4], [-2.03, 3.17, 42.4], [-3.44, 4.65, 40.39], [-0.61, 1.7, 40.39], [-3.44, 4.65, 38.37], [3.64, 6.12, 38.37], [-4.86, 6.12, 38.37], [-0.61, 1.7, 38.37], [0.81, 3.17, 38.37], [-2.03, 3.17, 38.37], [-3.44, 4.65, 36.36], [-0.61, 1.7, 36.36], [-3.44, 4.65, 34.34], [3.64, 6.12, 34.34], [-4.86, 6.12, 34.34], [-0.61, 1.7, 34.34], [0.81, 3.17, 34.34], [-2.03, 3.17, 34.34], [-3.52, 4.59, 32.31], [-0.55, 1.54, 32.33], [-3.37, 4.53, 30.36], [3.66, 6.15, 30.13], [-4.78, 6.02, 30.2], [-0.5, 1.65, 30.34], [0.87, 3.19, 30.57], [-1.97, 3.06, 30.52], [-0.19, 2.08, 28.4]], "relaxed_positions_A": [[-0.0, 9.77, 7.59], [1.88, 8.81, 9.26], [-0.0, 6.9, 9.13], [-0.0, 10.08, 10.81], [1.89, 7.64, 11.92], [0.0, 8.93, 13.49], [-3.78, 4.89, 13.49], [1.89, 7.64, 15.04], [0.0, 10.06, 16.17], [1.89, 8.77, 17.72], [0.0, 6.91, 17.72], [0.0, 10.06, 19.27], [1.89, 7.64, 20.4], [0.0, 8.93, 21.95], [-3.78, 4.89, 21.95], [1.91, 7.69, 23.5], [-0.11, 10.1, 24.53], [1.85, 9.02, 25.98], [0.21, 6.96, 26.21], [0.04, 10.15, 27.63], [1.89, 3.87, 7.59], [-1.89, 8.81, 9.26], [-3.78, 6.9, 9.13], [1.89, 4.18, 10.81], [-1.89, 7.64, 11.92], [1.89, 3.03, 13.49], [3.78, 4.89, 13.49], [-1.89, 7.64, 15.04], [1.89, 4.16, 16.17], [-1.89, 8.77, 17.72], [-3.78, 6.91, 17.72], [1.89, 4.16, 19.27], [-1.89, 7.64, 20.4], [1.89, 3.03, 21.95], [3.78, 4.89, 21.95], [-1.88, 7.61, 23.51], [1.91, 4.08, 24.71], [-1.81, 8.66, 26.32], [-3.81, 6.91, 26.29], [1.99, 4.23, 27.79], [-1.89, 3.87, 7.59], [-0.0, 2.91, 9.26], [3.78, 6.9, 9.13], [-1.89, 4.18, 10.81], [0.0, 1.74, 11.92], [-1.89, 3.03, 13.49], [0.0, 4.89, 13.49], [0.0, 1.74, 15.04], [-1.89, 4.16, 16.17], [0.0, 2.87, 17.72], [3.78, 6.91, 17.72], [-1.89, 4.16, 19.27], [0.0, 1.74, 20.4], [-1.89, 3.03, 21.95], [0.0, 4.89, 21.95], [-0.03, 1.75, 23.53], [-1.79, 4.26, 24.65], [-0.02, 2.86, 26.29], [3.62, 7.07, 26.28], [-2.24, 4.29, 27.83], [2.23, 4.66, 48.31], [2.21, 4.63, 46.48], [-2.01, 6.15, 46.39], [0.76, 6.14, 46.41], [-0.62, 7.58, 46.22], [0.77, 9.0, 46.41], [-2.0, 9.01, 46.41], [2.21, 4.63, 44.31], [-0.62, 7.59, 44.29], [2.21, 4.63, 42.3], [-2.04, 6.11, 42.3], [0.8, 6.11, 42.3], [-0.62, 7.58, 42.3], [0.8, 9.06, 42.3], [-2.04, 9.06, 42.3], [2.21, 4.63, 40.28], [-0.62, 7.58, 40.28], [2.21, 4.63, 38.27], [-2.04, 6.11, 38.27], [0.8, 6.11, 38.27], [-0.62, 7.58, 38.27], [0.8, 9.06, 38.27], [-2.04, 9.06, 38.27], [2.21, 4.63, 36.26], [-0.62, 7.58, 36.26], [2.21, 4.63, 34.24], [-2.04, 6.11, 34.24], [0.8, 6.11, 34.24], [-0.62, 7.58, 34.24], [0.8, 9.06, 34.24], [-2.04, 9.06, 34.24], [2.19, 4.86, 32.25], [-0.62, 7.57, 32.22], [2.19, 4.71, 30.29], [-2.04, 6.04, 30.39], [0.74, 6.15, 30.05], [-0.74, 7.62, 30.19], [0.87, 8.94, 30.21], [-2.01, 9.22, 30.48], [-1.54, 7.78, 28.35], [-3.44, 4.66, 48.31], [-3.45, 4.63, 46.48], [3.65, 6.15, 46.39], [-4.91, 6.14, 46.41], [-0.62, 1.68, 46.22], [0.77, 3.11, 46.41], [-2.0, 3.11, 46.41], [-3.46, 4.63, 44.31], [-0.62, 1.69, 44.29], [-3.45, 4.63, 42.3], [3.63, 6.11, 42.3], [-4.87, 6.11, 42.3], [-0.62, 1.68, 42.3], [0.8, 3.16, 42.3], [-2.04, 3.16, 42.3], [-3.45, 4.63, 40.28], [-0.62, 1.68, 40.28], [-3.45, 4.63, 38.27], [3.63, 6.11, 38.27], [-4.87, 6.11, 38.27], [-0.62, 1.68, 38.27], [0.8, 3.16, 38.27], [-2.04, 3.16, 38.27], [-3.45, 4.63, 36.26], [-0.62, 1.68, 36.26], [-3.45, 4.63, 34.24], [3.63, 6.11, 34.24], [-4.87, 6.11, 34.24], [-0.62, 1.68, 34.24], [0.8, 3.16, 34.24], [-2.04, 3.16, 34.24], [-3.5, 4.59, 32.23], [-0.55, 1.53, 32.24], [-3.39, 4.52, 30.26], [3.65, 6.14, 30.06], [-4.78, 6.02, 30.16], [-0.51, 1.66, 30.24], [0.85, 3.19, 30.52], [-1.99, 3.05, 30.48], [-0.18, 2.1, 28.33]], "largest_force_eV_per_A": 0.068}, "notes_on_the_results": {"warnings": ["ScF₃'s bare levels, and so the dipole, are those of its partly filled plane, and may be far from a real surface's. So may the line-up, where the crystals hardly bond."]}, "run_times": ["structure search with the learned potential PET-MAD and D3 (140 atoms): 207 s on 16 vCPUs (Intel Xeon).", "r²SCAN+rVV10 potentials and edges of a bulk crystal in our DFT code, 2 runs (4 to 8 atoms): 6 to 7 s each on 16 vCPUs (AMD EPYC).", "HSE06 band edges of a bulk crystal in our DFT code (8 atoms): 21 s on 16 vCPUs (AMD EPYC).", "HSE06 band edges of a bulk crystal in our DFT code (4 atoms): 5 s on 16 vCPUs (AMD EPYC).", "r²SCAN+rVV10 relaxation of a slab in our DFT code, 3 runs (60 to 140 atoms): 38 to 562 s each on 16 vCPUs (AMD EPYC, Intel Xeon).", "r²SCAN+rVV10 single point of a slab in our DFT code, 3 runs (60 to 140 atoms): 57 to 233 s each on 16 vCPUs (AMD EPYC)."]}